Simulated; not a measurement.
{"property": "nucleation of a metal on a surface: a small cluster, flat against heaped", "metal": "Al", "atoms": 2, "substrate": "hydroxylated monoclinic HfO₂(-111), with 2.3 terminal OH and 2.3 bridging OH per nm²", "series": ["Al clusters on hydroxylated monoclinic HfO₂(-111), with 2.3 terminal OH and 2.3 bridging OH per nm², by the number of atoms", "Clusters of 2 atoms on hydroxylated monoclinic HfO₂(-111), with 2.3 terminal OH and 2.3 bridging OH per nm², by the metal", "Clusters of 2 Al atoms, by the substrate"], "slab": "The slab was cut from the bulk crystal, with 3 trilayers, of which the lowest is held. Water was split on it, at places that were sought with the learned potential PET-MAD and ranked in r²SCAN+rVV10. Its back has the same ending, which is held too. Its cell has 126 atoms. A terminal OH can lean over to bridge two Hf at almost no change of energy, so an adsorbate can move it. On the like face of ZrO₂ every OH is bridging.", "method": "Plane-wave PAW DFT, with a dipole correction, a 2×2 k-mesh and 0.03 eV of Gaussian smearing, from which the energies are extrapolated to none. r²SCAN+rVV10 (cutoff 570 eV) chose the structures. PBEsol (510 eV) and rev-vdW-DF2 (510 eV) relaxed those again wherever they give a value, with no wider search. All are on r²SCAN+rVV10's lattice. HSE06+D3(BJ) (510 eV) gives single points on r²SCAN+rVV10's structures. In the DFT code each final energy had a search for lower electronic states with collinear spins, which doesn't try every magnetic order. There is no spin–orbit, zero-point or thermal term, and no vibrations were calculated. The free atom is in each method's lowest state, which needn't be the real atom's.", "search": "The learned potentials PET-MAD-S v1.6.0 and PET-OMat-S v1.0.0 (with D3) and a third one relaxed 350 random, grown and altered starts, and any that split or came within 4.3 Å of its periodic image was dropped. r²SCAN+rVV10 at 450 eV on a 1×1 k-mesh shifted off Γ began to relax 16 of their low structures, and went on with 10, of which 3 had the full settings. A potential also chose some of the relaxations' steps, but every structure here ends on DFT's own forces (at most 0.06 eV/Å, or 0.08 in the other relaxed methods).", "definitions": "A cluster is heaped if an atom sits on top of others, or stands over 1.2 Å above one and clearly further from the slab, so an upright one counts. Any other is called flat, and can be tilted, puckered or even three-dimensional. Either may be a saddle. One under which a bond of the slab has parted counts apart, as reacted. Reactions, alloying and defects weren't searched for. But for their difference, the energies are of the lower of flat and heaped, and a positive binding is a gain.", "known_errors": "This method missed our own marks against measurements. In r²SCAN+rVV10, dimers' binding on metals had a median error of 47% (0.09 eV; always guessing the measured median gives 34%), too strong in 6 of 14, with the right sign in 10 of 11 changes over 0.1 eV. Lone atoms' binding, nearly all on metals, had a median error of 26% (0.53 eV; always guessing the measured median gives 15%), too strong in 21 of 26, with the right sign in 48 of 62 changes over 0.1 eV. Whether the flat cluster of six is the lower gave the observed wetting in 50 of 59 pairs, and wrongly said 'wets' in 9 and 'does not wet' in 0, while guessing that metals alone are wetted gets 50. No nitride, silica or passivated face was among these. A search of twice the effort from another seed, on 25 random pairs of this sort, ended over 0.1 eV lower for 8 of 129 structures and as much higher for 1 (by at most 1.2 eV, or 11% of that one's binding against free atoms). It found 6 forms that the first hadn't, and missed 3. With a denser mesh (and a metal one layer thicker) or a wider sheet, the binding per atom of 12 clusters of four against free atoms moved by at most 0.09 eV (2%). Heaped less flat moved by at most 0.11 eV (10% of its mean size), but for one case whose new search missed the lowest heap, by 2.0 eV.", "doubts": ["Some of these results are doubtful; see the notes after them."], "energies_eV": {"binding per atom, against lone adatoms": {"r²SCAN+rVV10": -0.08, "PBEsol": 0.08, "rev-vdW-DF2": -0.02, "HSE06+D3(BJ)": -0.02}, "binding of the last atom, against a lone adatom": {"r²SCAN+rVV10": -0.15, "PBEsol": 0.16, "rev-vdW-DF2": -0.04, "HSE06+D3(BJ)": -0.03}, "energy per atom over the bulk metal": {"r²SCAN+rVV10": 1.37, "PBEsol": 1.42, "rev-vdW-DF2": 1.23}, "binding per atom, against free atoms": {"r²SCAN+rVV10": 2.37, "PBEsol": 2.39, "rev-vdW-DF2": 2.12, "HSE06+D3(BJ)": 2.37}}, "agreement_on_the_sign": {"binding per atom, against lone adatoms": "the methods disagree"}, "forms_not_found": {"heaped": "Of the heaped structures that r²SCAN+rVV10 followed, 5 became flat."}, "reacted_over_the_lowest_intact_in_r²SCAN+rVV10_eV": -0.08, "structures_in_r²SCAN+rVV10": {"surface_cell_ang": [[11.87, 0.0], [-4.94, 11.03]], "flat": {"shape": "a line", "raised_atoms": 0, "distances_between_neighbours_ang": [2.53], "each_atom's_nearest_in_the_slab_ang": ["O 1.82, O 1.92", "O 2.03"], "heights_over_the_clean_slab's_highest_atom_but_H_ang": [0.28, 0.83], "largest_move_of_a_slab_atom_but_H_ang": 0.48, "bader_charge_e": 1.0, "atoms'_Hirshfeld_moments_muB": [0.0, 0.0], "moment_of_the_cell_muB": 0.0, "highest_filled_and_lowest_empty_level_on_the_mesh_from_the_vacuum_eV": [-3.86, -2.61], "binding_within_the_cluster_lifted_off_and_frozen_eV": 1.68, "binding_of_that_frozen_cluster_to_the_slab_eV": 3.06, "distance_to_its_periodic_image_ang": 9.4, "atoms_from_its_middle_ang": ["Al 1.24 -0.02 -0.28", "Al -1.24 0.02 0.28"], "nearest_slab_atoms_ang": ["O 3.03 0.17 -0.45", "O 1.27 -0.20 -2.19", "O -1.20 0.05 -1.75", "H 3.76 0.10 0.17", "O 1.70 -2.73 -1.21", "Hf 0.08 1.73 -2.33", "Hf -0.12 -1.88 -2.13", "H -3.49 1.84 -0.78", "Hf 3.26 0.36 -2.58", "H 1.65 -3.10 -0.32", "O 2.12 2.19 -2.41", "H -1.97 3.26 0.01", "O -4.01 1.11 -1.22"]}, "reacted": {"shape": "a line", "distances_between_neighbours_ang": [2.65], "each_atom's_nearest_in_the_slab_ang": ["O 1.88, O 1.92", "O 1.87"], "heights_over_the_clean_slab's_highest_atom_but_H_ang": [0.29, 1.12], "slab_bonds_parted": {"H–O": 1}, "largest_move_of_a_slab_atom_but_H_ang": 0.4, "bader_charge_e": 1.11, "atoms'_Hirshfeld_moments_muB": [0.0, 0.0], "moment_of_the_cell_muB": 0.0, "highest_filled_and_lowest_empty_level_on_the_mesh_from_the_vacuum_eV": [-3.86, -2.64], "distance_to_its_periodic_image_ang": 9.6, "atoms_from_its_middle_ang": ["Al -1.19 -0.40 -0.42", "Al 1.19 0.40 0.42"], "nearest_slab_atoms_ang": ["O 1.63 0.85 -1.35", "O -3.06 -0.28 -0.67", "O -1.03 -0.29 -2.33", "H -3.62 -1.03 -0.41", "H 2.41 2.37 -0.59", "Hf -0.60 -2.38 -2.53", "Hf -0.11 1.72 -2.29", "Hf -3.13 0.15 -2.75"]}}, "states_in_HSE06+D3(BJ)": {"flat": {"moment_of_the_cell_muB": 0.0, "highest_filled_and_lowest_empty_level_on_the_mesh_from_the_vacuum_eV": [-4.02, -2.23]}, "clean slab": {"band_edges_from_the_vacuum_on_a_2x2_mesh_through_Gamma_eV": [-7.74, -1.76]}}, "lone_adatom": {"binding_against_the_free_atom_eV": {"r²SCAN+rVV10": 2.44, "PBEsol": 2.31, "rev-vdW-DF2": 2.14, "HSE06+D3(BJ)": 2.39}, "in_r²SCAN+rVV10": {"each_atom's_nearest_in_the_slab_ang": ["O 1.92, O 1.94"], "heights_over_the_clean_slab's_highest_atom_but_H_ang": [0.53], "largest_move_of_a_slab_atom_but_H_ang": 0.5, "bader_charge_e": 0.71, "atoms'_Hirshfeld_moments_muB": [0.3], "moment_of_the_cell_muB": 1.0, "highest_filled_and_lowest_empty_level_on_the_mesh_from_the_vacuum_eV": [-3.63, -2.5]}}, "free_atom's_unpaired_electrons": {"r²SCAN+rVV10": 1.0, "PBEsol": 1.0, "rev-vdW-DF2": 1.0, "HSE06+D3(BJ)": 1.0}, "bulk_metal_cohesive_energy_eV": {"r²SCAN+rVV10": 3.74, "PBEsol": 3.81, "rev-vdW-DF2": 3.35}, "clean_slab_in_r²SCAN+rVV10": {"band_edges_from_the_vacuum_on_a_2x2_mesh_through_Gamma_eV": [-7.01, -2.15]}, "notes_on_the_results": {"doubts": ["With 2 Al a reacted structure lies lower in r²SCAN+rVV10, so the intact ones that the energies use are only metastable."]}, "run_times": ["relaxations with a learned potential, and not DFT, 5 runs (127 to 128 atoms): 1 to 17 s each on one shared H100.", "search for a cluster's structures on the learned potential PET-MAD-S v1.6.0, 2 runs (127 to 128 atoms): 905 to 1,403 s each on 8 vCPUs (AMD EPYC).", "search for a cluster's structures on the learned potential PET-OMat-S v1.0.0, 2 runs (127 to 128 atoms): 547 to 1,024 s each on 8 vCPUs (AMD EPYC, Intel Xeon).", "r²SCAN+rVV10 points of a first look at a cluster, in the DFT code, 10 runs (127 to 128 atoms): 181 to 980 s each on 8 vCPUs (AMD EPYC, AMD EPYC 9755, Intel Xeon).", "r²SCAN+rVV10 points of a first look at a cluster (first steps chosen on PET-MAD-S v1.6.0, corrected to them), in the DFT code, 6 runs (127 to 128 atoms): 346 to 742 s each on 8 vCPUs (AMD EPYC, AMD EPYC 9755).", "r²SCAN+rVV10 points of a first look at a cluster (first steps chosen on PET-OMat-S v1.0.0, corrected to them), in the DFT code, 10 runs (127 to 128 atoms): 314 to 1,048 s each on 8 vCPUs (AMD EPYC, AMD EPYC 9755, Intel Xeon).", "r²SCAN+rVV10 points that relax a cluster (first steps chosen on PET-OMat-S v1.0.0, corrected to them), in the DFT code, 7 runs (127 to 128 atoms): 692 to 4,489 s each on 8 vCPUs (AMD EPYC, Intel Xeon).", "r²SCAN+rVV10 points that relax a cluster, in the DFT code, 4 runs (127 to 128 atoms): 113 to 177 s each on 8 vCPUs (AMD EPYC, Intel Xeon).", "r²SCAN+rVV10 points that relax a cluster, with the search for lower states, in the DFT code, 2 runs (127 to 128 atoms): 1,204 to 4,039 s each on 16 vCPUs (AMD EPYC, Intel Xeon).", "r²SCAN+rVV10 points that relax a cluster, with the search for lower states (first steps chosen on PET-OMat-S v1.0.0, corrected to them), in the DFT code, 2 runs (128 atoms): 1,043 to 1,815 s each on 16 vCPUs (AMD EPYC).", "r²SCAN+rVV10 points that relax a cluster (first steps chosen on PET-MAD-S v1.6.0, corrected to them), in the DFT code, 3 runs (127 to 128 atoms): 415 to 2,151 s each on 8 vCPUs (AMD EPYC).", "PBEsol points that relax a cluster, with the search for lower states (first steps chosen on PET-OMat-S v1.0.0, corrected to them), in the DFT code (128 atoms): 491 s on 16 vCPUs (Intel Xeon).", "rev-vdW-DF2 points that relax a cluster, with the search for lower states (first steps chosen on PET-OMat-S v1.0.0, corrected to them), in the DFT code (128 atoms): 563 s on 16 vCPUs (AMD EPYC).", "HSE06+D3(BJ) single point, with no result as it ran out of memory, 2 runs: 2,131 to 4,401 s each on 32 vCPUs (AMD EPYC 9755, Intel Xeon).", "HSE06+D3(BJ) single point of a cluster on its slab, with the search for lower states, in the DFT code, 2 runs (127 to 128 atoms): 81 to 127 s each on one H100.", "r²SCAN+rVV10 single points of a cluster lifted off its slab, with the search for lower states, in the DFT code (2 atoms): 111 s on 8 vCPUs (Intel Xeon).", "r²SCAN+rVV10 relaxation of a clean slab (126 atoms): 1,119 s on 16 vCPUs (Intel Xeon).", "test of whether clusters break a slab's bonds, on the learned potential PET-MAD-S v1.6.0 (130 atoms): 406 s on 4 vCPUs (AMD EPYC).", "test of whether clusters break a slab's bonds, on the learned potential PET-OMat-S v1.0.0 (130 atoms): 315 s on 4 vCPUs (AMD EPYC).", "drawing of a cluster's random starts, 14 runs (127 to 132 atoms): 3 to 6 s each on 4 vCPUs (AMD EPYC, Intel Xeon).", "r²SCAN+rVV10 points that relax a cluster, with the search for lower states (first steps chosen on PET-MAD-S v1.6.0, corrected to them), in the DFT code (127 atoms): 658 s on 16 vCPUs (AMD EPYC).", "PBEsol relaxation of a clean slab, 2 runs (126 atoms): 166 to 484 s each on 16 vCPUs (Intel Xeon).", "PBEsol points that relax a cluster, with the search for lower states, in the DFT code (127 atoms): 1,672 s on 16 vCPUs (Intel Xeon).", "rev-vdW-DF2 relaxation of a clean slab, 2 runs (126 atoms): 266 to 363 s each on 16 vCPUs (Intel Xeon).", "rev-vdW-DF2 points that relax a cluster, with the search for lower states, in the DFT code (127 atoms): 596 s on 16 vCPUs (AMD EPYC).", "r²SCAN+rVV10 single point of a clean slab, with the search for lower states, in the DFT code (126 atoms): 700 s on 16 vCPUs (Intel Xeon).", "r²SCAN+rVV10 states of a free atom in the DFT code (1 atoms): 332 s on 8 vCPUs (AMD EPYC).", "r²SCAN+rVV10 relaxation of a bulk metal in the DFT code (1 atoms): 8 s on 8 vCPUs (AMD EPYC).", "r²SCAN+rVV10 single point of a clean slab, for its band edges, in the DFT code (126 atoms): 10 s on one H200.", "PBEsol single point of a clean slab, with the search for lower states, in the DFT code (126 atoms): 386 s on 16 vCPUs (Intel Xeon).", "PBEsol states of a free atom in the DFT code (1 atoms): 78 s on 8 vCPUs (AMD EPYC).", "PBEsol relaxation of a bulk metal in the DFT code (1 atoms): 6 s on 8 vCPUs (AMD EPYC).", "rev-vdW-DF2 single point of a clean slab, with the search for lower states, in the DFT code (126 atoms): 333 s on 16 vCPUs (Intel Xeon).", "rev-vdW-DF2 states of a free atom in the DFT code (1 atoms): 164 s on 8 vCPUs (AMD EPYC).", "rev-vdW-DF2 relaxation of a bulk metal in the DFT code (1 atoms): 9 s on 8 vCPUs (AMD EPYC).", "HSE06+D3(BJ) single point of a clean slab, with the search for lower states, in the DFT code (126 atoms): 95 s on one H200.", "HSE06+D3(BJ) states of a free atom in the DFT code (1 atoms): 80 s on 8 vCPUs (AMD EPYC).", "HSE06+D3(BJ) single point of a clean slab, for its band edges, in the DFT code (126 atoms): 20 s on one H200."]}